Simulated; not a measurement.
{"formula": "Ba4MgRe2O12", "space_group": "R3m", "property": "orbital make-up of the electronic states", "method": {"name": "r²SCAN, with Löwdin's projections of the states", "program": "our DFT code", "known_error": "In our tests on 61 crystals, our DFT code and VASP agreed within 0.05 eV on a centre and 1 point on a share nine times in ten, but another choice of orbitals often changes a share by 10 to 60% of itself, and typically moves a centre by 0.1 eV, or by 0.3 for an early metal's d and 0.7 for a metal's p."}, "notes": ["Our DFT code projects the states on free atoms' orbitals, made orthogonal by Löwdin's method, and our own script averages over energy, so counts and shares are approximate.", "A shell's centre is the mean energy of the middle 80% of its filled states, over all its element's atoms, and its marks are the means around their 10% and 90% points. Its count includes its share of the bonds, so a formally empty shell has one too.", "What a shell has below the lowest energy that is counted, as in the 2s bands of N, O and F, is left out, so its count can be short.", "Energies are from the valence-band top, and states are counted down to −12 eV, or −17 for Ba 5p. A shell may have gaps between its marks, so its centre is a mean and needn't be a level. Weight in a distant band can pull a mark far out, and the centre too.", "The shares of the highest filled and the lowest empty state are means over any states that are degenerate with them. Those within 0.3 eV can differ, since a flatter band nearby can outweigh that state.", "The rest of the states lies in shells that aren't named, such as most elements' outer s, or in no orbital, as between the atoms. Most metals' empty p shells aren't projected on, so their neighbours' counts and shares take in part of that weight.", "The empty d shell of Ba is projected on for the shares, and not for the counts.", "The d shell of Ba is wide enough to take in part of the neighbours' states, so its weight in the filled states can be too high.", "These states are calculated without spin–orbit coupling, which would split Ba 5p and Re 5d.", "The remaining notes are on the crystal's structure and ground state.", "The gap in r²SCAN is typically 20 to 30% too narrow, by our tests."], "structure": {"cell": {"a": 5.776, "c": 28.231}, "sites": [["Ba", "3a", 0, 0, 0], ["Ba", "3a", 0, 0, 0.1587], ["Ba", "3a", 0, 0, 0.413], ["Ba", "3a", 0, 0, 0.5718], ["Mg", "3a", 0, 0, 0.8751], ["Re", "3a", 0, 0, 0.2849], ["Re", "3a", 0, 0, 0.7771], ["O", "9b", 0.1523, 0.8477, 0.3196], ["O", "9b", 0.1571, 0.8429, 0.7448], ["O", "9b", 0.1773, 0.8227, 0.91], ["O", "9b", 0.1835, 0.8165, 0.488]], "relaxed_in": "r²SCAN", "starting_structure": "a guess, made by putting other elements into another crystal's structure, and relaxing or resizing it with learned potentials"}, "values": {"filled_shells": {"Ba 5p": {"electrons_per_atom": 5.9, "centre_eV": -10.62, "lower_mark_eV": -11.0, "upper_mark_eV": -9.4}, "Re 5d": {"electrons_per_atom": 3.8, "centre_eV": -4.87, "lower_mark_eV": -5.3, "upper_mark_eV": -4.5}, "O 2p": {"electrons_per_atom": 5.0, "centre_eV": -2.15, "lower_mark_eV": -5.0, "upper_mark_eV": -0.4}}, "shares_within_0.3_eV_of_the_valence_band_top_percent": {"O 2p": 96, "Ba 5d": 2, "the rest": 2}, "shares_within_0.3_eV_of_the_conduction_band_bottom_percent": {"Re 5d": 54, "O 2p": 34, "Ba 5d": 8, "the rest": 5}, "shares_of_the_highest_filled_state_percent": {"O 2p": 99, "the rest": 1}, "shares_of_the_lowest_empty_state_percent": {"Re 5d": 55, "O 2p": 29, "Ba 5d": 9, "the rest": 6}}, "ground_state": {"method": "r²SCAN", "program": "our DFT code", "energy_above_hull_meV_per_atom": 0, "magnetic_order": "none"}, "notes_on_the_results": {"notes": ["The highest energy at which Ba 5p holds most of the states is −10.05 eV, and the next band begins 4.45 eV above that."]}, "run_times": {"this_property": ["Our DFT code, r²SCAN single point with density of states, 2 runs (19 atoms, 5×5×5 k-mesh, 11×11×11 k-mesh for the density of states): 85 to 93 s each on 16 vCPUs (Intel Xeon).", "Of these, the runs added for the analysis of the shells (methods run: r²SCAN) used 23 vCPU-minutes.", "Of these, the runs added for the analysis of the band edges (methods run: r²SCAN) used 25 vCPU-minutes.", "A calculation may also rest on runs that weren't added for it."]}}